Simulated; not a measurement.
{"material": "Fm-3m VN(100) on P3₁21 Te(10-10)", "family": "metals on semiconductors and insulators", "design": {"substrate": "Te", "film": "VN", "fit": 1}, "method": "One abrupt interface between two stoichiometric slabs in vacuum, at 0 K, with the film strained to the substrate. Indices are on the axes of each space group's standard setting. Each crystal was relaxed beforehand in r²SCAN+rVV10 in VASP. The learned potential PET-MAD ranked its faces and endings, and with D3 chose the arrangement, and but for magnetic metals and some other magnets set the film's thinning and inner displacements and each slab's far face, which DFT holds as they are. r²SCAN+rVV10 in our DFT code (PAW, 480 eV, dipole correction) relaxed up to 6 Å on each side of the interface, and the same atoms of each slab alone, for up to three pairs of endings. The values are those of the pair with the highest work of separation less the cost of its two cuts, which is the potential's less what the bare slabs gain in DFT. Band edges are those of the unstrained bulk crystals in HSE06, plus any spin–orbit shift from r²SCAN in VASP, lined up by the atoms' potentials in each slab's middle, and followed to the interface along any field there.", "check_against_measurements": {"summary": "The barriers were compared with published measurements on 249 pairs, whatever face was measured and with a pair's two barriers related by its measured gap, and were 0.45 eV off for electrons and 0.53 for holes (root mean square), with the largest misses on wide gaps. Their differences between two substrates under one metal beat predicting none, though for electrons only narrowly without the gaps of over 5 eV, but those between two metals on one substrate didn't: they were 0.44 eV off against 0.38, though 70% of those measured at 0.2 eV or more had the right sign. The works were compared with those of 62 pairs, mostly from liquid drops on ceramics or glass and then raised by 28% (the median by which the solid metals' calculated surface energies exceed their liquids' measured surface tensions), and were 0.76 J/m² too high on average, most of all on nitrides, SiC and diamond, and their differences were worse than predicting none (1.04 against 0.54 J/m²). The dipole is unchecked. Where two metals' barriers were calculated to differ by 0.65 eV or more, the measured difference was typically a third of that, so a ranking of metals is the calculation's, and may not hold in real contacts. The 25 electron barriers that were calculated at 0.6 eV or less, with 1.5 eV or more for holes, were 0.5 eV too low on average. About a fifth of the library was added after this comparison: most of its magnets, ordered alloys and semimetals, every crystal of over 24 atoms, and those with Pr, Nd or a noble gas. Eleven electron barriers with those metals, seven of them Cr's, were then 0.77 eV off, or 0.43 without Cr on BN, which was 2.2 eV too low. Three more were stopped unfinished.", "properties": {"electron barrier": {"bar": "missed, with an error in a change of substrate of 0.63 eV, against a bar of 0.40 and 1.31 for predicting no change", "least_change_taken_as_resolved": "0.65 eV"}, "hole barrier": {"bar": "missed, with an error in a change of substrate of 0.80 eV, against a bar of 0.40 and 1.71 for predicting no change", "least_change_taken_as_resolved": "0.8 eV"}}, "failed": {"a barrier's change between two metals on one substrate": "an error of 0.44 eV, against a bar of 0.40 and 0.38 for predicting no change", "work of separation": "an error in a change of 1.04 J/m², against a bar of 0.45 and 0.54 for predicting no change"}}, "known_limit": "Against measurements of liquid metals on crystals with a gap, this method's works of separation did worse than predicting no change. They are those of ideal, clean faces, and can be many times the measured ones, above all on diamond, SiC and nitrides.", "warnings": ["VN is taken to have no magnetic order, and so has no spin here, whether or not r²SCAN would give it a moment.", "Nothing tests how far the two crystals would react in time, or whether this interface could be grown. Other faces, endings or oxygen contents can give very different values."], "caution": "Some of these results are doubtful; see the notes after them.", "substrate": {"formula": "Te", "space_group": "P3_121", "lattice_lengths_A": [4.467, 4.467, 5.95], "face": "(10-10)", "cells_in_the_ending": 1, "outer_planes_before_relaxing": "Te, Te at 1.0 Å, Te at 2.1 Å", "hse06_gap_eV": 0.41, "r2scan_rvv10_gap_without_spin_orbit_coupling_eV": 0.34, "spin_orbit_coupling_included": true, "bare_ionisation_energy_eV": 4.7, "bare_electron_affinity_eV": 4.29}, "film": {"formula": "VN", "space_group": "Fm-3m", "lattice_lengths_A": [4.099, 4.099, 4.099], "face": "(100)", "cells_in_the_ending": 1, "outer_planes_before_relaxing": "VN, VN at 2.0 Å", "on_the_relaxed_bare_face": "each element's outermost atom lies at a depth of 0.0 Å for N and 0.3 Å for V", "note": "The lattice lengths are the unstrained crystal's, and the bare levels the strained film's.", "bare_work_function_eV": 3.66}, "fit": "6 cells of VN(100) on 2 of Te(10-10), with [011] along [0001], in 53.2 Å² and 108 atoms; the film is strained by +2.7% and +2.6% in the plane and −1.2% along its normal", "values": {"electron_barrier_eV": 0.17, "hole_barrier_eV": 0.24, "work_of_separation_J_per_m2": 0.7, "shortest_distance_across_A": 2.67, "interface_dipole_eV": -0.8}, "standard_errors": {"electron_barrier_eV": 0.2, "hole_barrier_eV": 0.2, "interface_dipole_eV": 0.2}, "definitions": {"electron_barrier_eV": "The substrate's conduction edge less the Fermi level.", "hole_barrier_eV": "The Fermi level less the substrate's valence edge.", "work_of_separation_J_per_m2": "The energy to part the interface into two relaxed slabs, with the film still strained.", "shortest_distance_across_A": "The shortest distance between an atom of the substrate and one of the film.", "interface_dipole_eV": "How far joining raises the film's levels against the substrate's, from where a common vacuum level puts them.", "standard_errors": "Rough allowances for tied endings, a field in a slab, charge in r²SCAN's bands or a semimetal's gap on the k-mesh. They aren't statistical, and leave out the method's own error."}, "search": ["the learned potential PET-MAD, with D3's dispersion, relaxed 32 placings, and has a work of separation of 0.96 J/m² for this one", "Te ends, before relaxing and in one cell of its face, in Te, Te at 1.0 Å, Te at 2.1 Å", "VN ends, before relaxing and in one cell of its face, in VN, VN at 2.0 Å"], "other_endings": [], "bonding": "shortest distance across 2.67 Å (N–Te, the film's atom first); contacts within 1.17 times their covalent radii and 0.7 Å of both atoms' shortest: V–Te 7.5 per nm² at 2.81–2.90 Å", "structure": {"cell_A": [[0.0, 5.95, 0.0], [-8.933, 0.0, 0.0], [0.0, 0.0, 48.0]], "symbols": "Te Te Te Te Te Te Te Te Te Te Te Te Te Te Te Te Te Te Te Te Te Te Te Te Te Te Te Te Te Te Te Te Te Te Te Te V N V N V N V N V N V N V N V N V N V N V N V N V N V N V N V N V N V N V N V N V N V N V N V N V N V N V N V N V N V N V N V N V N V N V N V N", "substrate_atoms": 36, "positions_from_the_learned_potential_A": [[-1.72, 5.84, 7.02], [-3.4, 1.9, 7.93], [-1.65, 3.88, 9.04], [-3.89, 5.94, 10.94], [-1.18, 1.98, 11.95], [-3.87, 3.97, 12.98], [-1.64, 0.0, 14.79], [-3.42, 1.98, 15.82], [-1.64, 3.97, 16.84], [-3.87, 0.0, 18.66], [-1.18, 1.98, 19.69], [-3.87, 3.97, 20.71], [-1.64, 0.0, 22.53], [-3.42, 1.98, 23.55], [-1.67, 3.97, 24.58], [-3.76, 0.05, 26.58], [-1.16, 1.93, 27.49], [-3.72, 3.99, 28.5], [-6.18, 5.84, 7.02], [-7.86, 1.9, 7.93], [-6.12, 3.88, 9.04], [-8.36, 5.94, 10.94], [-5.65, 1.98, 11.95], [-8.34, 3.97, 12.98], [-6.11, 0.0, 14.79], [-7.88, 1.98, 15.82], [-6.11, 3.97, 16.84], [-8.34, 0.0, 18.66], [-5.65, 1.98, 19.69], [-8.34, 3.97, 20.71], [-6.11, 0.0, 22.53], [-7.88, 1.98, 23.55], [-6.11, 3.97, 24.6], [-8.39, 0.07, 26.27], [-5.56, 1.55, 28.05], [-8.09, 3.94, 28.15], [-3.67, 5.81, 40.76], [-2.18, 4.32, 40.98], [-5.16, 4.32, 38.97], [-3.67, 5.81, 38.89], [-3.68, 5.8, 36.88], [-5.17, 4.31, 36.88], [-5.17, 4.54, 34.91], [-3.64, 5.86, 34.89], [-3.9, 5.88, 32.87], [-5.18, 4.31, 32.86], [-5.12, 4.59, 30.96], [-3.65, 5.92, 30.91], [-0.69, 5.81, 40.76], [-8.13, 4.32, 40.98], [-2.18, 4.32, 38.97], [-0.69, 5.81, 38.89], [-0.7, 5.8, 36.88], [-2.19, 4.31, 36.88], [-2.09, 4.27, 34.9], [-0.71, 5.86, 34.88], [-0.7, 5.66, 32.83], [-2.25, 4.44, 32.88], [-2.09, 4.33, 30.96], [-0.71, 5.86, 30.81], [-6.65, 5.81, 40.76], [-5.16, 4.32, 40.98], [-8.13, 4.32, 38.97], [-6.64, 5.81, 38.89], [-6.65, 5.8, 36.88], [-8.14, 4.31, 36.88], [-8.35, 4.34, 34.89], [-6.72, 5.75, 34.85], [-6.55, 5.88, 32.8], [-8.1, 4.32, 32.85], [-8.39, 4.33, 30.91], [-6.68, 5.76, 30.78], [-3.67, 2.83, 40.76], [-2.18, 1.34, 40.98], [-5.16, 1.34, 38.97], [-3.67, 2.83, 38.89], [-3.68, 2.83, 36.88], [-5.17, 1.34, 36.88], [-5.29, 1.31, 34.91], [-3.73, 2.88, 34.9], [-3.45, 2.89, 32.91], [-5.11, 1.45, 32.86], [-5.29, 1.27, 30.89], [-3.63, 2.84, 30.95], [-0.69, 2.83, 40.76], [-8.13, 1.34, 40.98], [-2.18, 1.34, 38.97], [-0.69, 2.83, 38.89], [-0.7, 2.83, 36.88], [-2.19, 1.34, 36.88], [-2.18, 1.56, 34.91], [-0.62, 2.78, 34.86], [-0.78, 2.97, 32.83], [-2.15, 1.35, 32.89], [-2.14, 1.53, 31.03], [-0.7, 2.83, 30.81], [-6.65, 2.83, 40.76], [-5.16, 1.34, 40.98], [-8.13, 1.34, 38.97], [-6.64, 2.83, 38.89], [-6.65, 2.83, 36.88], [-8.14, 1.34, 36.88], [-7.92, 1.37, 34.92], [-6.64, 2.9, 34.88], [-6.62, 2.67, 32.82], [-8.16, 1.34, 32.87], [-8.01, 1.25, 31.0], [-6.7, 2.78, 30.88]], "relaxed_positions_A": [[-1.72, 5.84, 7.02], [-3.4, 1.9, 7.93], [-1.65, 3.88, 9.04], [-3.89, 5.94, 10.94], [-1.18, 1.98, 11.95], [-3.87, 3.97, 12.98], [-1.64, 0.0, 14.79], [-3.42, 1.98, 15.82], [-1.64, 3.97, 16.84], [-3.87, 0.0, 18.66], [-1.18, 1.98, 19.69], [-3.87, 3.97, 20.71], [-1.64, 0.0, 22.53], [-3.42, 1.98, 23.55], [-1.64, 3.99, 24.59], [-3.77, 0.05, 26.56], [-1.3, 1.9, 27.43], [-3.53, 4.0, 28.49], [-6.18, 5.84, 7.02], [-7.86, 1.9, 7.93], [-6.12, 3.88, 9.04], [-8.36, 5.94, 10.94], [-5.65, 1.98, 11.95], [-8.34, 3.97, 12.98], [-6.11, 0.0, 14.79], [-7.88, 1.98, 15.82], [-6.11, 3.97, 16.84], [-8.34, 0.0, 18.66], [-5.65, 1.98, 19.69], [-8.34, 3.97, 20.71], [-6.11, 0.0, 22.53], [-7.88, 1.98, 23.55], [-6.09, 3.97, 24.57], [-8.49, -0.0, 26.25], [-5.63, 1.47, 28.04], [-8.07, 3.84, 28.07], [-3.61, 5.87, 40.72], [-2.12, 4.38, 40.94], [-5.1, 4.38, 38.92], [-3.61, 5.87, 38.85], [-3.62, 5.87, 36.83], [-5.11, 4.38, 36.83], [-5.11, 4.6, 34.84], [-3.56, 5.9, 34.84], [-3.81, 5.97, 32.79], [-5.14, 4.38, 32.78], [-5.08, 4.63, 30.86], [-3.56, 5.94, 30.8], [-0.64, 5.87, 40.72], [-8.08, 4.38, 40.94], [-2.12, 4.38, 38.92], [-0.63, 5.87, 38.85], [-0.64, 5.87, 36.83], [-2.13, 4.38, 36.83], [-2.02, 4.3, 34.89], [-0.63, 5.86, 34.81], [-0.68, 5.77, 32.7], [-2.19, 4.48, 32.84], [-2.05, 4.45, 30.87], [-0.61, 5.89, 30.6], [-6.59, 5.87, 40.72], [-5.1, 4.38, 40.94], [-8.07, 4.38, 38.92], [-6.59, 5.87, 38.85], [-6.6, 5.87, 36.83], [-8.09, 4.38, 36.83], [-8.3, 4.28, 34.87], [-6.63, 5.79, 34.76], [-6.56, 5.95, 32.67], [-8.12, 4.35, 32.78], [-8.38, 4.37, 30.82], [-6.66, 5.71, 30.67], [-3.61, 2.89, 40.72], [-2.12, 1.41, 40.94], [-5.1, 1.41, 38.92], [-3.61, 2.9, 38.85], [-3.62, 2.89, 36.83], [-5.11, 1.4, 36.83], [-5.18, 1.33, 34.89], [-3.66, 2.92, 34.83], [-3.39, 2.94, 32.76], [-5.06, 1.47, 32.82], [-5.21, 1.24, 30.81], [-3.58, 2.87, 30.91], [-0.64, 2.89, 40.72], [-8.08, 1.41, 40.94], [-2.12, 1.41, 38.92], [-0.63, 2.9, 38.85], [-0.64, 2.89, 36.83], [-2.13, 1.4, 36.83], [-2.11, 1.59, 34.88], [-0.59, 2.8, 34.79], [-0.81, 2.94, 32.71], [-2.14, 1.35, 32.8], [-1.96, 1.31, 30.88], [-0.67, 2.83, 30.74], [-6.59, 2.89, 40.72], [-5.1, 1.41, 40.94], [-8.07, 1.41, 38.92], [-6.59, 2.9, 38.85], [-6.6, 2.89, 36.83], [-8.09, 1.4, 36.83], [-7.87, 1.3, 34.85], [-6.6, 2.9, 34.83], [-6.57, 2.64, 32.8], [-8.16, 1.36, 32.79], [-7.92, 1.26, 30.89], [-6.66, 2.76, 30.83]], "largest_force_eV_per_A": 0.078}, "notes_on_the_results": {"warnings": ["The Fermi level has reached r²SCAN's own conduction band, whose carriers hold it back, so the barriers are less sure. The edges are read just behind the relaxed atoms."]}, "run_times": ["structure search with the learned potential PET-MAD and D3 (108 atoms): 226 s on 16 vCPUs (AMD EPYC).", "r²SCAN+rVV10 potentials and edges of a bulk crystal in our DFT code (3 atoms): 4 s on 16 vCPUs (AMD EPYC).", "HSE06 band edges of a bulk crystal in our DFT code (3 atoms): 7 s on 16 vCPUs (AMD EPYC).", "r²SCAN+rVV10 relaxation of a slab in our DFT code, 4 runs (36 to 108 atoms): 36 to 757 s each on 16 vCPUs (AMD EPYC, Intel Xeon).", "r²SCAN+rVV10 single point of a slab in our DFT code, 3 runs (36 to 108 atoms): 37 to 193 s each on 16 vCPUs (AMD EPYC, Intel Xeon)."]}